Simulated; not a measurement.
{"subject": "Segregation of Ga to the Σ5 (310)[001] symmetric tilt boundary of Ag (fcc)", "series": ["Guests at the Σ5 (310)[001] symmetric tilt boundary of Ag (fcc), in which the guest changes", "Ga at the grain boundaries of Ag (fcc), in which the boundary changes", "Ga at the Σ5 (310)[001] symmetric tilt boundary of fcc metals, in which the host changes"], "method": "Plane-wave PAW r²SCAN, at a cutoff of 420 eV, with no spin–orbit coupling, zero-point energy or entropy. The periodic cell has 160 sites and one guest for every 1.07 nm² of the boundary, 10.5 Å from its images. Its size is fixed, and its second boundary, whose atoms are held, is 13.4 Å away. The learned potential PET-MAD proposed forms at the boundary from 22 starts. r²SCAN relaxed 8 of those forms, mostly the likeliest to be lowest. The perfect crystal, in a cell of 108 sites, was searched likewise. The starts had the guest both on sites and in holes, and an atom that it replaces goes to the perfect crystal. A guest beside a vacancy wasn't tried, and a large one may lie lower there. Relaxations ran to 0.015 eV/Å, looser than the program's default, on 4 k-points with a Gaussian smearing of 0.25 eV. Each energy is a single point on 19 k-points, at a smearing of 0.15 eV, with a search for lower electronic states, extrapolated to no smearing. In those the program solves a few k-points and interpolates to the rest, which isn't its default, and the search's trials take a coarser mesh. The other cells' meshes are about as dense. The other methods are such single points on r²SCAN's lowest structures, scaled to their own volume of Ag: PBEsol (330 eV, lengths × 0.9869) and RPBE (330 eV, lengths × 1.0255). Neighbours are an element's atoms up to 1.25 times as far as its nearest. A segregation energy is a form's energy less that of the guest's lowest form in the perfect crystal, so a negative one means that the boundary binds it. Whether the guest would dissolve or precipitate isn't tested.", "known_errors": "In our tests on 14 cases in metals, twice the area moved the lowest segregation energy by 0.04 eV on average (6% of the mean size, and at most 0.20 eV), and the change in the work of separation by 0.05 eV on average (5% of the mean size, and at most 0.39 eV). Harder searches on other potentials found a form over 0.05 eV lower, in the bulk or at the boundary, in none of 40 random cases, and on the faces in 1 of 40.", "lab_check": "This sort missed its lab check, of segregation energies in metals. Differences between guests' enthalpies in one metal were off by 0.43 eV, or 139% of their measured size. The median of three of our higher-energy boundaries stood for a polycrystal. Ours is the lowest site's energy at 0 K, while a measurement is made hot, and averages over many sites.", "clean_boundary": {"method": "r²SCAN", "crystal": "fcc", "sigma": 5, "disorientation_deg": 36.87, "energy_J_m2": 0.552, "excess_volume_A": 0.39, "work_of_separation_J_m2": 1.64, "roomiest_hole_radius_A": 2.33, "roomiest_hole_radius_in_the_bulk_A": 2.05, "repeat_in_coincidence_cells": 1, "found_by": "A search of 2,665 trials on interatomic potentials, ranked by the learned PET-MAD, varied the grains' slide, the boundary's number of atoms and its repeat, at the crystal's composition. r²SCAN relaxed the lowest candidates, and this is the lowest of those that ended soundly, or the simplest that ties with it."}, "in_the_perfect_crystal": [{"form": "in place of Ag", "r²SCAN": {"site_without_the_guest": {"neighbours": "12 Ag at a mean 2.90 Å", "Voronoi_volume_A3": 17.3}, "guest_to_neighbours_A": {"Ag": [2.88, 2.88, 2.88, 2.88, 2.88, 2.88, 2.88, 2.89, 2.89, 2.89, 2.89, 2.89]}, "guest_Voronoi_volume_A3": 17.0, "largest_move_of_the_host_A": 0.02, "guest_Bader_charge_e": 0.25}}], "at_the_boundary": [{"form": "in place of Ag, 1.3 Å from the plane", "such_places_per_nm2": 7.51, "r²SCAN": {"site_without_the_guest": {"neighbours": "10 Ag at a mean 2.86 Å", "Voronoi_volume_A3": 18.1}, "guest_to_neighbours_A": {"Ag": [2.55, 2.72, 2.74, 2.74, 2.75, 2.86, 2.86, 2.87, 3.05, 3.07]}, "guest_Voronoi_volume_A3": 17.3, "largest_move_of_the_host_A": 0.14, "guest_Bader_charge_e": 0.28, "segregation_energy_eV": -0.27}}, {"form": "in place of Ag, on the plane", "such_places_per_nm2": 3.75, "r²SCAN": {"site_without_the_guest": {"neighbours": "10 Ag at a mean 2.85 Å", "Voronoi_volume_A3": 17.5}, "guest_to_neighbours_A": {"Ag": [2.7, 2.7, 2.73, 2.73, 2.73, 2.73, 2.88, 2.88, 2.92, 2.92]}, "guest_Voronoi_volume_A3": 16.5, "largest_move_of_the_host_A": 0.09, "guest_Bader_charge_e": 0.25, "segregation_energy_eV": -0.23}}, {"form": "interstitial, on the plane", "such_places_per_nm2": 3.75, "r²SCAN": {"nearest_site_of_the_clean_cell_A": 2.27, "guest_to_neighbours_A": {"Ag": [2.57, 2.58, 2.59, 2.62, 2.63, 2.63, 2.64, 2.88, 2.88]}, "guest_Voronoi_volume_A3": 14.7, "largest_move_of_the_host_A": 0.34, "guest_Bader_charge_e": 0.33, "segregation_energy_eV": -0.22}}, {"form": "in place of Ag, 2.4 Å from the plane", "such_places_per_nm2": 7.51, "r²SCAN": {"site_without_the_guest": {"neighbours": "12 Ag at a mean 2.95 Å", "Voronoi_volume_A3": 17.9}, "guest_to_neighbours_A": {"Ag": [2.68, 2.7, 2.82, 2.82, 2.86, 2.86, 2.86, 2.87, 2.87, 2.87]}, "guest_Voronoi_volume_A3": 17.3, "largest_move_of_the_host_A": 0.22, "guest_Bader_charge_e": 0.28, "segregation_energy_eV": -0.07}}, {"form": "in place of Ag, 1.8 Å from the plane", "such_places_per_nm2": 7.51, "r²SCAN": {"site_without_the_guest": {"neighbours": "11 Ag at a mean 2.92 Å", "Voronoi_volume_A3": 18.6}, "guest_to_neighbours_A": {"Ag": [2.71, 2.72, 2.82, 2.84, 2.84, 2.86, 2.86, 2.89, 2.89, 2.9]}, "guest_Voronoi_volume_A3": 17.8, "largest_move_of_the_host_A": 0.18, "guest_Bader_charge_e": 0.28, "segregation_energy_eV": -0.05}}, {"form": "on a site of Ag, whose atom it has pushed into a hole, 1.8 Å from the plane", "such_places_per_nm2": 7.51, "r²SCAN": {"site_without_the_guest": {"neighbours": "11 Ag at a mean 2.92 Å", "Voronoi_volume_A3": 18.6}, "guest_off_that_site_A": 0.57, "guest_to_neighbours_A": {"Ag": [2.56, 2.62, 2.64, 2.64, 2.76, 2.76, 2.91, 2.92, 3.03]}, "guest_Voronoi_volume_A3": 16.5, "largest_move_of_the_host_but_for_the_pushed_atom_A": 0.48, "guest_Bader_charge_e": 0.32, "segregation_energy_eV": 0.03}}, {"form": "in place of Ag, 3.8 Å from the plane (the tightest site)", "such_places_per_nm2": 7.51, "r²SCAN": {"site_without_the_guest": {"neighbours": "12 Ag at a mean 2.90 Å", "Voronoi_volume_A3": 17.3}, "guest_to_neighbours_A": {"Ag": [2.74, 2.84, 2.84, 2.85, 2.87, 2.89, 2.9, 2.9, 2.93, 2.93, 2.95, 2.96]}, "guest_Voronoi_volume_A3": 16.9, "largest_move_of_the_host_A": 0.09, "guest_Bader_charge_e": 0.26, "segregation_energy_eV": 0.03}}, {"form": "in place of Ag, on the plane (the roomiest site)", "such_places_per_nm2": 3.75, "r²SCAN": {"site_without_the_guest": {"neighbours": "14 Ag at a mean 3.16 Å", "Voronoi_volume_A3": 21.5}, "guest_to_neighbours_A": {"Ag": [2.88, 2.89, 2.91, 2.92, 3.0, 3.02, 3.13, 3.17, 3.18, 3.25, 3.51, 3.51, 3.53, 3.55]}, "guest_Voronoi_volume_A3": 21.1, "largest_move_of_the_host_A": 0.12, "guest_Bader_charge_e": 0.23, "segregation_energy_eV": 0.18}}], "lowest_form": {"segregation_energy_eV": {"r²SCAN": -0.27, "PBEsol": -0.32, "RPBE": -0.22}, "agreement": "The methods agree on the sign. In r²SCAN, PBEsol and RPBE the boundary binds the guest. They span 0.10 eV, or 31% of the largest."}, "cohesion": {"method": "The cell is parted at the weakest cut that was found for the clean boundary (others may be as weak) by 13 Å of vacuum, with a dipole correction, and relaxed. The change in the work of separation is the guest's energy on the faces less that in its lowest form at the boundary (Rice and Wang's measure), so a positive one strengthens it and a negative one embrittles it. This is ideal brittle parting, with no plasticity, and it matters only as far as the guest gathers there. r²SCAN relaxed 3 of the potential's forms on the faces.", "lab_check": "This sort passed its lab check, of the sign of a guest's effect on cohesion in metals. Most of those measurements are loose, and the size of the change is unchecked.", "with_the_guest_in_its_lowest_form_on_or_just_under_either_face": {"form": "added, 0.5 Å beyond the outermost plane of a face", "r²SCAN": {"guest_to_neighbours_A": {"Ag": [2.69, 2.69, 2.69, 2.72, 2.76, 2.77]}, "largest_move_of_the_host_A": 0.17, "guest_Bader_charge_e": 0.23, "change_in_work_function_eV": 0.1, "segregation_energy_eV": -0.27}, "change_in_work_of_separation_eV_per_guest": {"r²SCAN": 0.0, "PBEsol": 0.07, "RPBE": 0.1}, "at_this_coverage": {"r²SCAN": {"J_m2": 0.0, "percent_of_the_clean_work": 0.0}}, "agreement": "In PBEsol and RPBE it raises the work of separation of the boundary. In r²SCAN the value is within 0.05 eV of zero. They span 0.10 eV, or 100% of the largest."}, "with_the_guest_left_where_that_cut_finds_it": {"form": "in place of Ag, 0.2 Å beneath the outermost plane of a face", "r²SCAN": {"site_without_the_guest": {"neighbours": "6 Ag at a mean 2.83 Å"}, "guest_to_neighbours_A": {"Ag": [2.69, 2.69, 2.69, 2.76, 2.76, 2.76]}, "largest_move_of_the_host_A": 0.09, "guest_Bader_charge_e": 0.24, "change_in_work_function_eV": 0.04, "segregation_energy_eV": -0.24}, "change_in_work_of_separation_eV_per_guest": {"r²SCAN": 0.03, "PBEsol": 0.07, "RPBE": 0.12}, "at_this_coverage": {"r²SCAN": {"J_m2": 0.0, "percent_of_the_clean_work": 0.3}}, "agreement": "In PBEsol and RPBE it raises the work of this parting, which isn't the easiest. In r²SCAN the value is within 0.05 eV of zero. They span 0.09 eV, or 75% of the largest."}}, "structure": {"about": "The lowest form at the boundary, relaxed in r²SCAN, in Å, from the guest outwards. The boundary is normal to z.", "cell": [[8.21, 6.491, 0.0], [-8.21, 6.491, 0.0], [0.0, 0.0, 26.749]], "atoms": "Ga 0.00 0.00 0.00; Ag -0.01 -0.08 2.55; Ag -0.01 1.31 -2.39; Ag 2.03 -0.68 -1.71; Ag -0.01 -2.54 -1.01; Ag -2.05 -0.68 -1.70; Ag 2.05 1.94 -0.43; Ag -0.01 2.53 1.35; Ag -2.07 1.94 -0.43; Ag 2.06 -1.83 1.30; Ag -2.09 -1.82 1.32; Ag -0.01 -1.31 -3.68; Ag -0.01 3.91 -1.05; Ag 4.14 -0.02 0.04; Ag -4.16 -0.03 0.04; Ag -0.01 -3.96 1.38; Ag 2.05 1.93 3.15; Ag -2.06 1.93 3.15; Ag -0.01 -2.60 3.79; Ag 2.04 0.64 -4.34; Ag -2.06 0.64 -4.34; Ag 2.04 -3.24 -3.04; Ag 2.04 3.24 -3.04; Ag -2.06 3.24 -3.04; Ag -2.06 -3.24 -3.04; Ag 4.10 -0.05 2.68; Ag -4.11 -0.05 2.68; Ag 2.02 -0.70 4.45; Ag 4.10 1.32 -2.42; Ag -2.04 -0.70 4.46; Ag -4.11 1.32 -2.42; Ag 4.11 -2.58 -1.05; Ag 2.03 -4.52 -0.45; Ag -4.12 -2.59 -1.06; Ag -2.05 -4.52 -0.45; Ag 4.10 2.55 1.36; Ag -4.12 2.55 1.36; Ag -0.01 1.28 5.09; Ag 2.03 4.65 1.37; Ag -2.05 4.65 1.35; Ag -0.01 3.88 3.78; Ag -0.01 2.59 -4.99; Ag 4.09 -1.30 -3.67; Ag -4.11 -1.30 -3.67; Ag -0.01 -5.15 -2.42; Ag 2.04 -4.55 3.17; Ag -2.06 -4.55 3.17; Ag 4.09 -2.61 3.79; Ag -4.11 -2.60 3.79; Ag -0.01 -0.01 -6.28; Ag 2.04 -1.95 -5.64; Ag -2.07 -1.95 -5.64; Ag -0.01 -3.90 -5.00; Ag -0.01 5.19 -3.69; Ag 6.16 -0.68 -1.77; Ag -6.18 -0.68 -1.77; Ag -0.01 6.47 0.04; Ag -0.01 -1.32 6.41; Ag 4.09 1.30 5.14; Ag -4.11 1.30 5.14; Ag 2.04 3.22 5.76; Ag -2.06 3.22 5.76; Ag 2.04 -3.26 5.77; Ag -2.06 -3.26 5.77; Ag 4.09 2.60 -5.00; Ag -4.11 2.60 -5.00; Ag -0.01 6.44 2.69; Ag -0.01 -5.19 5.15; Ag 2.04 0.63 7.07; Ag -2.06 0.63 7.07; Ag 4.09 -0.01 -6.28; Ag 2.04 1.94 -6.95; Ag -4.11 -0.01 -6.28; Ag -2.06 1.94 -6.95; Ag 2.04 4.54 -5.63; Ag -2.06 4.54 -5.64; Ag 6.15 0.65 -4.36; Ag -6.17 0.65 -4.35; Ag 6.15 -0.70 4.48; Ag -6.17 -0.70 4.48; Ag 4.09 -1.32 6.40; Ag -4.11 -1.32 6.40; Ag -0.01 -2.60 -7.60; Ag -0.01 2.57 7.71; Ag -0.01 5.17 6.41; Ag 2.04 -0.68 -8.22; Ag -2.06 -0.68 -8.22; Ag -0.01 3.89 -7.59; Ag 2.04 -4.55 -6.96; Ag -2.06 -4.55 -6.96; Ag -0.01 -3.91 7.73; Ag 2.05 -1.97 8.37; Ag -2.06 -1.97 8.37; Ag -0.01 1.32 -8.89; Ag -0.01 -0.02 9.01; Ag 4.10 -2.60 -7.60; Ag -4.12 -2.60 -7.60; Ag 4.09 2.58 7.73; Ag -4.11 2.58 7.73; Ag 6.15 0.63 7.08; Ag -6.17 0.63 7.08; Ag 2.04 4.52 8.36; Ag -2.06 4.52 8.36; Ag 4.10 1.32 -8.89; Ag -4.11 1.32 -8.89; Ag 4.09 -0.02 9.01; Ag -4.11 -0.02 9.01; Ag 2.04 1.94 9.68; Ag -2.06 1.93 9.68; Ag -0.01 -5.17 -8.89; Ag 6.15 -0.68 -8.22; Ag -0.01 -1.32 -10.21; Ag -6.17 -0.68 -8.22; Ag 2.04 3.23 -9.58; Ag -2.06 3.23 -9.58; Ag 2.04 -3.27 -9.58; Ag -2.06 -3.27 -9.58; Ag 8.20 -0.01 -6.29; Ag -0.01 -2.61 10.33; Ag 2.05 -4.55 9.69; Ag -2.06 -4.55 9.68; Ag 2.04 0.67 -10.69; Ag -2.06 0.67 -10.69; Ag -0.01 3.88 10.32; Ag 4.10 -1.32 -10.21; Ag -4.11 -1.32 -10.21; Ag -0.01 6.48 9.01; Ag 2.05 -0.69 10.95; Ag -2.06 -0.69 10.95; Ag 4.10 -2.61 10.32; Ag -4.12 -2.61 10.32; Ag -0.01 5.17 -10.21; Ag -0.01 1.32 11.62; Ag -0.01 2.45 -12.01; Ag 2.04 -1.92 -12.01; Ag -2.06 -1.92 -12.01; Ag 6.15 0.67 -10.69; Ag -6.17 0.67 -10.69; Ag 4.10 1.32 11.61; Ag -4.11 1.32 11.61; Ag 6.15 -0.69 10.95; Ag -6.17 -0.69 10.95; Ag -0.01 -4.04 -12.01; Ag -0.01 -5.18 11.61; Ag 2.05 3.22 12.31; Ag -2.06 3.22 12.31; Ag 2.05 -3.27 12.31; Ag -2.06 -3.27 12.31; Ag 4.10 2.45 -12.01; Ag -4.11 2.45 -12.01; Ag -0.01 -1.32 12.94; Ag 2.04 4.57 -12.01; Ag -2.06 4.57 -12.01; Ag 2.04 0.67 -13.34; Ag -2.06 0.67 -13.34; Ag 4.10 -1.32 12.94; Ag -4.11 -1.32 12.94; Ag -0.01 5.17 12.94; Ag 6.15 0.67 -13.34; Ag -6.17 0.67 -13.34"}, "run_times": ["relaxations with the learned potential PET-MAD, which propose the guest's sites, 3 runs (108 to 160 atoms): 112 to 219 s each on 16 vCPUs (AMD EPYC).", "r²SCAN relaxation, 4 runs (108 to 109 atoms): 103 to 218 s each on 8 vCPUs (AMD EPYC).", "r²SCAN single point, with a search for lower electronic states, in the DFT code, 13 runs (108 to 161 atoms): 31 to 53 s each on one H200.", "r²SCAN single point, with a search for lower electronic states, in the DFT code (108 atoms): 34 s on one H100.", "PBEsol stresses of the perfect crystal, for its lattice, in the DFT code (1 atoms): 7 s on 16 vCPUs (AMD EPYC).", "PBEsol single point, with a search for lower electronic states, in the DFT code, 2 runs (108 to 161 atoms): 25 to 36 s each on one H100.", "PBEsol single point, with a search for lower electronic states, in the DFT code, 4 runs (108 to 160 atoms): 17 to 28 s each on one H200.", "RPBE stresses of the perfect crystal, for its lattice, in the DFT code (1 atoms): 5 s on 16 vCPUs (AMD EPYC).", "RPBE single point, with a search for lower electronic states, in the DFT code (108 atoms): 18 s on one H100.", "RPBE single point, with a search for lower electronic states, in the DFT code, 5 runs (108 to 161 atoms): 14 to 32 s each on one H200.", "r²SCAN relaxation, 13 runs (160 to 161 atoms): 98 to 271 s each on 16 vCPUs (AMD EPYC).", "r²SCAN relaxation, 2 runs (160 atoms): 13 to 17 s each on one H200.", "r²SCAN relaxation (160 atoms): 15 s on one H100.", "PBEsol single point, with a search for lower electronic states, in the DFT code (160 atoms): 446 s on 16 vCPUs (AMD EPYC).", "RPBE single point, with a search for lower electronic states, in the DFT code (160 atoms): 546 s on 16 vCPUs (AMD EPYC)."]}